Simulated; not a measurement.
{"series": "Thermal ALD on Co(0001) with Zn(C2H5)2", "what_changes": "the metal's precursor", "about": "These values are gathered from the members' own records, and the series may have further members that aren't given here. A pair of members is compared in the methods that have both. The methods disagree on it if two put it in opposite orders, each by more than any stated margin, and it's otherwise too close to tell if one is within that margin. Signs are counted likewise. A percentage is null where the mean size is within the margin. Agreement between methods doesn't show that they're right.", "quantities": [{"quantity": "the lowest temperature at which one dose of the precursor by itself leaves a C atom a nm² in broken ligands, in K", "methods_and_checks": ["Our own mean-field simulations of thermal ALD on one face of the film, every 25 °C from 50 to 650 °C, with rate constants from plane-wave DFT: rev-vdW-DF2's structures and vibrations, and each functional's single points. Doses are 10 Pa of the precursor for 2 s and 100 Pa of each co-reactant for 10 s. optB88-vdW is close kin to rev-vdW-DF2, and RPBE has no dispersion, which can give a molecule a false barrier to landing. The model has only the film's own surface and buries free carbon only where a quantity says so, so it can miss the decomposition that ends a real window. It assumes that by-products never return, so that an uphill cycle can run, that a dose of Si or B limits itself, and that just one layer of a compound film can react in a cycle, and mixes freely. It also assumes that H and a co-reactant's own species don't crowd the precursor's, though in DFT's layers they do. Many windows rest on that, so a note gives rev-vdW-DF2's value with shared crowding where it differs. Each cycle has its own list of steps, whose choice can change a carbon-bearing precursor's growth hundreds of times, and decide whether there is any. A full layer can jam, since a step's products need their whole size in it, which can give a false lack of growth. Growth can be very sensitive to those sizes: making one residue 7% smaller cut one cycle's a hundredfold, and giving fragments that differ only in H their own sizes, in place of one, moved some onsets by over 200 K, in several functionals alike. Growth counts as the film's where it's near its composition, the precursor doesn't go on depositing with its residues, and no one foreign solid stays favoured, with over one atom a nm² of its foreign elements on the face, through all the doses (in unlimited growth, the precursor's) of the last cycle, or of most of the last ones where they swing. One usually is after some dose, so a real film may be impure. Growth doesn't count as self-limited where a longer dose of the precursor, or of a co-reactant with Al or Zn, was found to raise the deposit steeply, to several layers. All four functionals put every checked deposition from a halide, a carbonyl or RuO4 too far uphill, by about half of its enthalpy's mean size, so a lack of growth, or etching, may be false even where they agree. This model missed our pass mark against published processes (70% of each outcome right, and temperatures within 50 K, better than guessing their median and 75% in order). So did an earlier version, whose cases guided its changes. It ran at its own doses, on flat faces, and is fitted to no case, but wasn't built blind to any. Growth counted, self-limited or not, at any temperature that the paper tried, unless one foreign solid stayed favoured. The figures are rev-vdW-DF2's. Its new cases are too few for a pass. Of 6 processes that grew the metal, it grew it in 3, but all of those are just old cases with one more dose. In 6 that grew an oxide or a nitride, it grew no metal, but nothing else either. For 7 precursors, its temperatures of decomposition were a mean 219 K from the published ones (42% of the absolute temperature; +162 K with its sign), or 120 K (23%; +40 K) if their carbon can become graphite, against 85 K for guessing their median. Many of the published ones are only upper bounds, and one is disputed. On the old cases, which are no test of the changes, it grew the metal in 19 of the 24 that did (RPBE in 4, and rev-vdW-DF2 in 2 if every adsorbate crowds every other), and wrongly in 3 of the 11 that didn't. It was off by 78 K (16%; +58 K) in 18 lowest reported temperatures of growth, against 47 K for guessing, and by 267 K (50%; +255 K) in 8 of decomposition, or 126 K (24%; +37 K) with graphite, against 86 K. Temperatures outside 50 to 650 °C count as those ends, and without graphite 9 of the 15 precursors didn't decompose below 650 °C. Most of the processes that grew the metal burn the ligands of Ru, Rh or Ir, and none confirms the model's growth from a chloride, or of a silicide or an aluminide. The model also missed our pass mark on published processes for Co, Cu, Ni, Pt, W and four nitrides, with no silicide or aluminide among them. They were listed beforehand, but the model was then changed after runs on closely related cycles, and a few weren't calculated. In rev-vdW-DF2 it grew the metal in 13 of 15 that did (7 if every adsorbate crowds every other, and 4 in RPBE), though two of those were only a Cu precursor's own decomposition. The count stayed at 13 until more of nitrogen's steps were added, which made it 14, but that came after these results had been seen, so the gain is no test. It grew the metal in just 2 of 12 more that had been set aside as poorer tests. It grew a conducting nitride in 2 of 10 that did, and only from 450 °C. Of 28 that gave an oxide, another nitride or nothing, it wrongly grew the conductor in 11 (4 with that crowding), and nothing in 14. With O₂ or O₃ as the only co-reactant, all 12 processes of Co, Cu, Ni and W really gave oxides, but it gave the metal in 7. It was off by a mean 122 K (23% of the absolute temperature; +89 K with its sign) in 11 lowest reported temperatures of growth, most of all on the nitrides, against 79 K for guessing their median. In 11 temperatures of decomposition, many only bounds and none on Cu or Ni, it was off by 264 K (51%; +264 K), or 135 K (26%; +84 K) with graphite, against 66 K. Those figures count as 650 °C the 2 that didn't grow below that, and the 7 that didn't decompose (1 with graphite)."], "members": [{"member": "Co(Me-amd)2", "note": "None up to 923 K in RPBE. Perhaps lower in rev-vdW-DF2, r²SCAN+rVV10 and optB88-vdW. The precursor's carbon has no sink in the model's main runs, so any that stays shuts the face, and limits the growth by assumption. A lack of deposition by the precursor alone, or a window's upper end, is therefore no sign that it's stable. In the other limit, if its carbon can also become graphite with no barrier, which may be too easy, the precursor alone first goes on depositing at 250 °C in rev-vdW-DF2. Only bare C atoms and chains become graphite, so any other fragments can jam the face, and delay that by over 100 K. In rev-vdW-DF2 the equations couldn't be integrated at some temperatures up to 400 °C, which count as giving no growth. Each functional takes free Co(Me-amd)2 at its own lowest spin, with 1 unpaired electron in rev-vdW-DF2, but 3 in r²SCAN+rVV10. On the face they all began from rev-vdW-DF2's spin, so one that favours another may bind it too weakly, by up to several tenths of an eV. Near or below the simulated amounts of C*, DFT's layers rebuild the face or react, so their saturation is unsure, and a real face may go on reacting.", "rev-vdW-DF2": 323.0, "r²SCAN+rVV10": 323.0, "optB88-vdW": 323.0}, {"member": "Co(acac)2", "note": "None up to 923 K in RPBE. Perhaps lower in rev-vdW-DF2, r²SCAN+rVV10 and optB88-vdW. With no Hubbard U, rev-vdW-DF2 forms CoO from its elements with a static energy of -1.58 eV, 32% less in size than r²SCAN+rVV10's -2.33, so it may miss an oxide. The precursor's carbon has no sink in the model's main runs, so any that stays shuts the face, and limits the growth by assumption. A lack of deposition by the precursor alone, or a window's upper end, is therefore no sign that it's stable. In the other limit, if its carbon can also become graphite with no barrier, which may be too easy, the precursor alone first goes on depositing at 150 °C in rev-vdW-DF2. Only bare C atoms and chains become graphite, so any other fragments can jam the face, and delay that by over 100 K. Each functional takes free Co(acac)2 at its own lowest spin, with 1 unpaired electron in rev-vdW-DF2, but 3 in r²SCAN+rVV10. On the face they all began from rev-vdW-DF2's spin, so one that favours another may bind it too weakly, by up to several tenths of an eV. Near or below the simulated amounts of C*, DFT's layers rebuild the face or react, so their saturation is unsure, and a real face may go on reacting.", "rev-vdW-DF2": 323.0, "r²SCAN+rVV10": 323.0, "optB88-vdW": 323.0}, {"member": "Co(acac)3", "note": "None up to 923 K in RPBE. Perhaps lower in rev-vdW-DF2, r²SCAN+rVV10 and optB88-vdW. With no Hubbard U, rev-vdW-DF2 forms CoO from its elements with a static energy of -1.58 eV, 32% less in size than r²SCAN+rVV10's -2.33, so it may miss an oxide. As the precursor lands, a ligand already lets go of much of its hold on the metal, so its binding includes that, and its first barriers aren't those of the whole molecule. Whether a search finds such a form is partly chance, and can make similar precursors' binding differ by over 2 eV. The precursor's carbon has no sink in the model's main runs, so any that stays shuts the face, and limits the growth by assumption. A lack of deposition by the precursor alone, or a window's upper end, is therefore no sign that it's stable. In the other limit, if its carbon can also become graphite with no barrier, which may be too easy, the precursor alone first goes on depositing at 175 °C in rev-vdW-DF2. Only bare C atoms and chains become graphite, so any other fragments can jam the face, and delay that by over 100 K. Near or below the simulated amounts of C*, DFT's layers rebuild the face or react, so their saturation is unsure, and a real face may go on reacting.", "rev-vdW-DF2": 323.0, "r²SCAN+rVV10": 323.0, "optB88-vdW": 323.0}, {"member": "Co(iPr-amd)2", "note": "None up to 923 K in RPBE. Perhaps lower in rev-vdW-DF2, r²SCAN+rVV10 and optB88-vdW. As the precursor lands, a ligand already lets go of much of its hold on the metal, so its binding includes that, and its first barriers aren't those of the whole molecule. Whether a search finds such a form is partly chance, and can make similar precursors' binding differ by over 2 eV. The precursor's carbon has no sink in the model's main runs, so any that stays shuts the face, and limits the growth by assumption. A lack of deposition by the precursor alone, or a window's upper end, is therefore no sign that it's stable. In the other limit, if its carbon can also become graphite with no barrier, which may be too easy, the precursor alone first goes on depositing at 375 °C in rev-vdW-DF2. Only bare C atoms and chains become graphite, so any other fragments can jam the face, and delay that by over 100 K. Each functional takes free Co(iPr-amd)2 at its own lowest spin, with 1 unpaired electron in rev-vdW-DF2, but 3 in r²SCAN+rVV10 and 3 in RPBE. On the face they all began from rev-vdW-DF2's spin, so one that favours another may bind it too weakly, by up to several tenths of an eV. Near or below the simulated amounts of C*, DFT's layers rebuild the face or react, so their saturation is unsure, and a real face may go on reacting.", "rev-vdW-DF2": 323.0, "r²SCAN+rVV10": 323.0, "optB88-vdW": 323.0}, {"member": "Co(tmeda)Cl2", "note": "None up to 923 K in RPBE. The precursor's carbon has no sink in the model's main runs, so any that stays shuts the face, and limits the growth by assumption. A lack of deposition by the precursor alone, or a window's upper end, is therefore no sign that it's stable. In the other limit, if its carbon can also become graphite with no barrier, which may be too easy, the precursor alone still stops up to 650 °C in rev-vdW-DF2. Other residues, or fragments that don't reach bare C, can still shut the face, so that is no sign of stability either. In rev-vdW-DF2 the equations couldn't be integrated at some temperatures up to 400 °C, which count as giving no growth. Near or below the simulated amounts of C*, DFT's layers rebuild the face or react, so their saturation is unsure, and a real face may go on reacting.", "r²SCAN+rVV10": 498.0}]}, {"quantity": "the lowest temperature at which the precursor by itself goes on depositing if its carbon can also become graphite with no barrier, in K", "methods_and_checks": ["Our own mean-field simulations of thermal ALD on one face of the film, every 25 °C from 50 to 650 °C, with rate constants from plane-wave DFT: rev-vdW-DF2's structures and vibrations, and each functional's single points. Doses are 10 Pa of the precursor for 2 s and 100 Pa of each co-reactant for 10 s. optB88-vdW is close kin to rev-vdW-DF2, and RPBE has no dispersion, which can give a molecule a false barrier to landing. The model has only the film's own surface and buries free carbon only where a quantity says so, so it can miss the decomposition that ends a real window. It assumes that by-products never return, so that an uphill cycle can run, that a dose of Si or B limits itself, and that just one layer of a compound film can react in a cycle, and mixes freely. It also assumes that H and a co-reactant's own species don't crowd the precursor's, though in DFT's layers they do. Many windows rest on that, so a note gives rev-vdW-DF2's value with shared crowding where it differs. Each cycle has its own list of steps, whose choice can change a carbon-bearing precursor's growth hundreds of times, and decide whether there is any. A full layer can jam, since a step's products need their whole size in it, which can give a false lack of growth. Growth can be very sensitive to those sizes: making one residue 7% smaller cut one cycle's a hundredfold, and giving fragments that differ only in H their own sizes, in place of one, moved some onsets by over 200 K, in several functionals alike. Growth counts as the film's where it's near its composition, the precursor doesn't go on depositing with its residues, and no one foreign solid stays favoured, with over one atom a nm² of its foreign elements on the face, through all the doses (in unlimited growth, the precursor's) of the last cycle, or of most of the last ones where they swing. One usually is after some dose, so a real film may be impure. Growth doesn't count as self-limited where a longer dose of the precursor, or of a co-reactant with Al or Zn, was found to raise the deposit steeply, to several layers. All four functionals put every checked deposition from a halide, a carbonyl or RuO4 too far uphill, by about half of its enthalpy's mean size, so a lack of growth, or etching, may be false even where they agree. This model missed our pass mark against published processes (70% of each outcome right, and temperatures within 50 K, better than guessing their median and 75% in order). So did an earlier version, whose cases guided its changes. It ran at its own doses, on flat faces, and is fitted to no case, but wasn't built blind to any. Growth counted, self-limited or not, at any temperature that the paper tried, unless one foreign solid stayed favoured. The figures are rev-vdW-DF2's. Its new cases are too few for a pass. Of 6 processes that grew the metal, it grew it in 3, but all of those are just old cases with one more dose. In 6 that grew an oxide or a nitride, it grew no metal, but nothing else either. For 7 precursors, its temperatures of decomposition were a mean 219 K from the published ones (42% of the absolute temperature; +162 K with its sign), or 120 K (23%; +40 K) if their carbon can become graphite, against 85 K for guessing their median. Many of the published ones are only upper bounds, and one is disputed. On the old cases, which are no test of the changes, it grew the metal in 19 of the 24 that did (RPBE in 4, and rev-vdW-DF2 in 2 if every adsorbate crowds every other), and wrongly in 3 of the 11 that didn't. It was off by 78 K (16%; +58 K) in 18 lowest reported temperatures of growth, against 47 K for guessing, and by 267 K (50%; +255 K) in 8 of decomposition, or 126 K (24%; +37 K) with graphite, against 86 K. Temperatures outside 50 to 650 °C count as those ends, and without graphite 9 of the 15 precursors didn't decompose below 650 °C. Most of the processes that grew the metal burn the ligands of Ru, Rh or Ir, and none confirms the model's growth from a chloride, or of a silicide or an aluminide. The model also missed our pass mark on published processes for Co, Cu, Ni, Pt, W and four nitrides, with no silicide or aluminide among them. They were listed beforehand, but the model was then changed after runs on closely related cycles, and a few weren't calculated. In rev-vdW-DF2 it grew the metal in 13 of 15 that did (7 if every adsorbate crowds every other, and 4 in RPBE), though two of those were only a Cu precursor's own decomposition. The count stayed at 13 until more of nitrogen's steps were added, which made it 14, but that came after these results had been seen, so the gain is no test. It grew the metal in just 2 of 12 more that had been set aside as poorer tests. It grew a conducting nitride in 2 of 10 that did, and only from 450 °C. Of 28 that gave an oxide, another nitride or nothing, it wrongly grew the conductor in 11 (4 with that crowding), and nothing in 14. With O₂ or O₃ as the only co-reactant, all 12 processes of Co, Cu, Ni and W really gave oxides, but it gave the metal in 7. It was off by a mean 122 K (23% of the absolute temperature; +89 K with its sign) in 11 lowest reported temperatures of growth, most of all on the nitrides, against 79 K for guessing their median. In 11 temperatures of decomposition, many only bounds and none on Cu or Ni, it was off by 264 K (51%; +264 K), or 135 K (26%; +84 K) with graphite, against 66 K. Those figures count as 650 °C the 2 that didn't grow below that, and the 7 that didn't decompose (1 with graphite)."], "members": [{"member": "Co(Me-amd)2", "note": "No temperature can be given in RPBE. The precursor's carbon has no sink in the model's main runs, so any that stays shuts the face, and limits the growth by assumption. A lack of deposition by the precursor alone, or a window's upper end, is therefore no sign that it's stable. In the other limit, if its carbon can also become graphite with no barrier, which may be too easy, the precursor alone first goes on depositing at 250 °C in rev-vdW-DF2. Only bare C atoms and chains become graphite, so any other fragments can jam the face, and delay that by over 100 K. In rev-vdW-DF2 the equations couldn't be integrated at some temperatures up to 400 °C, which count as giving no growth. Each functional takes free Co(Me-amd)2 at its own lowest spin, with 1 unpaired electron in rev-vdW-DF2, but 3 in r²SCAN+rVV10. On the face they all began from rev-vdW-DF2's spin, so one that favours another may bind it too weakly, by up to several tenths of an eV. Near or below the simulated amounts of C*, DFT's layers rebuild the face or react, so their saturation is unsure, and a real face may go on reacting.", "rev-vdW-DF2": 523.0, "r²SCAN+rVV10": 573.0, "optB88-vdW": 548.0}, {"member": "Co(acac)2", "note": "No temperature can be given in RPBE. With no Hubbard U, rev-vdW-DF2 forms CoO from its elements with a static energy of -1.58 eV, 32% less in size than r²SCAN+rVV10's -2.33, so it may miss an oxide. The precursor's carbon has no sink in the model's main runs, so any that stays shuts the face, and limits the growth by assumption. A lack of deposition by the precursor alone, or a window's upper end, is therefore no sign that it's stable. In the other limit, if its carbon can also become graphite with no barrier, which may be too easy, the precursor alone first goes on depositing at 150 °C in rev-vdW-DF2. Only bare C atoms and chains become graphite, so any other fragments can jam the face, and delay that by over 100 K. Each functional takes free Co(acac)2 at its own lowest spin, with 1 unpaired electron in rev-vdW-DF2, but 3 in r²SCAN+rVV10. On the face they all began from rev-vdW-DF2's spin, so one that favours another may bind it too weakly, by up to several tenths of an eV. Near or below the simulated amounts of C*, DFT's layers rebuild the face or react, so their saturation is unsure, and a real face may go on reacting.", "rev-vdW-DF2": 423.0, "optB88-vdW": 423.0}, {"member": "Co(acac)3", "note": "No temperature can be given in RPBE. With no Hubbard U, rev-vdW-DF2 forms CoO from its elements with a static energy of -1.58 eV, 32% less in size than r²SCAN+rVV10's -2.33, so it may miss an oxide. As the precursor lands, a ligand already lets go of much of its hold on the metal, so its binding includes that, and its first barriers aren't those of the whole molecule. Whether a search finds such a form is partly chance, and can make similar precursors' binding differ by over 2 eV. The precursor's carbon has no sink in the model's main runs, so any that stays shuts the face, and limits the growth by assumption. A lack of deposition by the precursor alone, or a window's upper end, is therefore no sign that it's stable. In the other limit, if its carbon can also become graphite with no barrier, which may be too easy, the precursor alone first goes on depositing at 175 °C in rev-vdW-DF2. Only bare C atoms and chains become graphite, so any other fragments can jam the face, and delay that by over 100 K. Near or below the simulated amounts of C*, DFT's layers rebuild the face or react, so their saturation is unsure, and a real face may go on reacting.", "rev-vdW-DF2": 448.0, "optB88-vdW": 423.0}, {"member": "Co(iPr-amd)2", "note": "No temperature can be given in RPBE. As the precursor lands, a ligand already lets go of much of its hold on the metal, so its binding includes that, and its first barriers aren't those of the whole molecule. Whether a search finds such a form is partly chance, and can make similar precursors' binding differ by over 2 eV. The precursor's carbon has no sink in the model's main runs, so any that stays shuts the face, and limits the growth by assumption. A lack of deposition by the precursor alone, or a window's upper end, is therefore no sign that it's stable. In the other limit, if its carbon can also become graphite with no barrier, which may be too easy, the precursor alone first goes on depositing at 375 °C in rev-vdW-DF2. Only bare C atoms and chains become graphite, so any other fragments can jam the face, and delay that by over 100 K. Each functional takes free Co(iPr-amd)2 at its own lowest spin, with 1 unpaired electron in rev-vdW-DF2, but 3 in r²SCAN+rVV10 and 3 in RPBE. On the face they all began from rev-vdW-DF2's spin, so one that favours another may bind it too weakly, by up to several tenths of an eV. Near or below the simulated amounts of C*, DFT's layers rebuild the face or react, so their saturation is unsure, and a real face may go on reacting.", "rev-vdW-DF2": 648.0, "optB88-vdW": 648.0}, {"member": "Co(tmeda)Cl2", "note": "No temperature can be given in rev-vdW-DF2, r²SCAN+rVV10, optB88-vdW and RPBE. The precursor's carbon has no sink in the model's main runs, so any that stays shuts the face, and limits the growth by assumption. A lack of deposition by the precursor alone, or a window's upper end, is therefore no sign that it's stable. In the other limit, if its carbon can also become graphite with no barrier, which may be too easy, the precursor alone still stops up to 650 °C in rev-vdW-DF2. Other residues, or fragments that don't reach bare C, can still shut the face, so that is no sign of stability either. In rev-vdW-DF2 the equations couldn't be integrated at some temperatures up to 400 °C, which count as giving no growth. Near or below the simulated amounts of C*, DFT's layers rebuild the face or react, so their saturation is unsure, and a real face may go on reacting."}]}, {"quantity": "the width of the film's window of self-limited growth up to 400 °C, in K (25 for each temperature in it)", "methods_and_checks": ["Our own mean-field simulations of thermal ALD on one face of the film, every 25 °C from 50 to 650 °C, with rate constants from plane-wave DFT: rev-vdW-DF2's structures and vibrations, and each functional's single points. Doses are 10 Pa of the precursor for 2 s and 100 Pa of each co-reactant for 10 s. optB88-vdW is close kin to rev-vdW-DF2, and RPBE has no dispersion, which can give a molecule a false barrier to landing. The model has only the film's own surface and buries free carbon only where a quantity says so, so it can miss the decomposition that ends a real window. It assumes that by-products never return, so that an uphill cycle can run, that a dose of Si or B limits itself, and that just one layer of a compound film can react in a cycle, and mixes freely. It also assumes that H and a co-reactant's own species don't crowd the precursor's, though in DFT's layers they do. Many windows rest on that, so a note gives rev-vdW-DF2's value with shared crowding where it differs. Each cycle has its own list of steps, whose choice can change a carbon-bearing precursor's growth hundreds of times, and decide whether there is any. A full layer can jam, since a step's products need their whole size in it, which can give a false lack of growth. Growth can be very sensitive to those sizes: making one residue 7% smaller cut one cycle's a hundredfold, and giving fragments that differ only in H their own sizes, in place of one, moved some onsets by over 200 K, in several functionals alike. Growth counts as the film's where it's near its composition, the precursor doesn't go on depositing with its residues, and no one foreign solid stays favoured, with over one atom a nm² of its foreign elements on the face, through all the doses (in unlimited growth, the precursor's) of the last cycle, or of most of the last ones where they swing. One usually is after some dose, so a real film may be impure. Growth doesn't count as self-limited where a longer dose of the precursor, or of a co-reactant with Al or Zn, was found to raise the deposit steeply, to several layers. All four functionals put every checked deposition from a halide, a carbonyl or RuO4 too far uphill, by about half of its enthalpy's mean size, so a lack of growth, or etching, may be false even where they agree. This model missed our pass mark against published processes (70% of each outcome right, and temperatures within 50 K, better than guessing their median and 75% in order). So did an earlier version, whose cases guided its changes. It ran at its own doses, on flat faces, and is fitted to no case, but wasn't built blind to any. Growth counted, self-limited or not, at any temperature that the paper tried, unless one foreign solid stayed favoured. The figures are rev-vdW-DF2's. Its new cases are too few for a pass. Of 6 processes that grew the metal, it grew it in 3, but all of those are just old cases with one more dose. In 6 that grew an oxide or a nitride, it grew no metal, but nothing else either. For 7 precursors, its temperatures of decomposition were a mean 219 K from the published ones (42% of the absolute temperature; +162 K with its sign), or 120 K (23%; +40 K) if their carbon can become graphite, against 85 K for guessing their median. Many of the published ones are only upper bounds, and one is disputed. On the old cases, which are no test of the changes, it grew the metal in 19 of the 24 that did (RPBE in 4, and rev-vdW-DF2 in 2 if every adsorbate crowds every other), and wrongly in 3 of the 11 that didn't. It was off by 78 K (16%; +58 K) in 18 lowest reported temperatures of growth, against 47 K for guessing, and by 267 K (50%; +255 K) in 8 of decomposition, or 126 K (24%; +37 K) with graphite, against 86 K. Temperatures outside 50 to 650 °C count as those ends, and without graphite 9 of the 15 precursors didn't decompose below 650 °C. Most of the processes that grew the metal burn the ligands of Ru, Rh or Ir, and none confirms the model's growth from a chloride, or of a silicide or an aluminide. The model also missed our pass mark on published processes for Co, Cu, Ni, Pt, W and four nitrides, with no silicide or aluminide among them. They were listed beforehand, but the model was then changed after runs on closely related cycles, and a few weren't calculated. In rev-vdW-DF2 it grew the metal in 13 of 15 that did (7 if every adsorbate crowds every other, and 4 in RPBE), though two of those were only a Cu precursor's own decomposition. The count stayed at 13 until more of nitrogen's steps were added, which made it 14, but that came after these results had been seen, so the gain is no test. It grew the metal in just 2 of 12 more that had been set aside as poorer tests. It grew a conducting nitride in 2 of 10 that did, and only from 450 °C. Of 28 that gave an oxide, another nitride or nothing, it wrongly grew the conductor in 11 (4 with that crowding), and nothing in 14. With O₂ or O₃ as the only co-reactant, all 12 processes of Co, Cu, Ni and W really gave oxides, but it gave the metal in 7. It was off by a mean 122 K (23% of the absolute temperature; +89 K with its sign) in 11 lowest reported temperatures of growth, most of all on the nitrides, against 79 K for guessing their median. In 11 temperatures of decomposition, many only bounds and none on Cu or Ni, it was off by 264 K (51%; +264 K), or 135 K (26%; +84 K) with graphite, against 66 K. Those figures count as 650 °C the 2 that didn't grow below that, and the 7 that didn't decompose (1 with graphite)."], "members": [{"member": "Co(Me-amd)2", "note": "The precursor's carbon has no sink in the model's main runs, so any that stays shuts the face, and limits the growth by assumption. A lack of deposition by the precursor alone, or a window's upper end, is therefore no sign that it's stable. In the other limit, if its carbon can also become graphite with no barrier, which may be too easy, the precursor alone first goes on depositing at 250 °C in rev-vdW-DF2. Only bare C atoms and chains become graphite, so any other fragments can jam the face, and delay that by over 100 K. In rev-vdW-DF2 the equations couldn't be integrated at some temperatures up to 400 °C, which count as giving no growth. Zn leaves as fast as its vapour pressure in the model allows at 50 to 125 °C in rev-vdW-DF2; 200 to 650 °C in r²SCAN+rVV10; 50 to 125 °C in optB88-vdW. That rate is an upper bound, and the pressure can be several powers of ten off, so any etching, onset or end of growth there is unsure. Each functional takes free Co(Me-amd)2 at its own lowest spin, with 1 unpaired electron in rev-vdW-DF2, but 3 in r²SCAN+rVV10. On the face they all began from rev-vdW-DF2's spin, so one that favours another may bind it too weakly, by up to several tenths of an eV. Near or below the simulated amounts of C*, DFT's layers rebuild the face or react, so their saturation is unsure, and a real face may go on reacting.", "rev-vdW-DF2": 0.0, "r²SCAN+rVV10": 0.0, "optB88-vdW": 0.0, "RPBE": 0.0}, {"member": "Co(acac)2", "note": "With no Hubbard U, rev-vdW-DF2 forms CoO from its elements with a static energy of -1.58 eV, 32% less in size than r²SCAN+rVV10's -2.33, so it may miss an oxide. The precursor's carbon has no sink in the model's main runs, so any that stays shuts the face, and limits the growth by assumption. A lack of deposition by the precursor alone, or a window's upper end, is therefore no sign that it's stable. In the other limit, if its carbon can also become graphite with no barrier, which may be too easy, the precursor alone first goes on depositing at 150 °C in rev-vdW-DF2. Only bare C atoms and chains become graphite, so any other fragments can jam the face, and delay that by over 100 K. Zn leaves as fast as its vapour pressure in the model allows at 50 to 200 °C in rev-vdW-DF2; 200 to 650 °C in r²SCAN+rVV10; 50 to 175 °C in optB88-vdW. That rate is an upper bound, and the pressure can be several powers of ten off, so any etching, onset or end of growth there is unsure. Each functional takes free Co(acac)2 at its own lowest spin, with 1 unpaired electron in rev-vdW-DF2, but 3 in r²SCAN+rVV10. On the face they all began from rev-vdW-DF2's spin, so one that favours another may bind it too weakly, by up to several tenths of an eV. Near or below the simulated amounts of C*, DFT's layers rebuild the face or react, so their saturation is unsure, and a real face may go on reacting.", "rev-vdW-DF2": 0.0, "r²SCAN+rVV10": 0.0, "optB88-vdW": 0.0, "RPBE": 0.0}, {"member": "Co(acac)3", "note": "With no Hubbard U, rev-vdW-DF2 forms CoO from its elements with a static energy of -1.58 eV, 32% less in size than r²SCAN+rVV10's -2.33, so it may miss an oxide. As the precursor lands, a ligand already lets go of much of its hold on the metal, so its binding includes that, and its first barriers aren't those of the whole molecule. Whether a search finds such a form is partly chance, and can make similar precursors' binding differ by over 2 eV. The precursor's carbon has no sink in the model's main runs, so any that stays shuts the face, and limits the growth by assumption. A lack of deposition by the precursor alone, or a window's upper end, is therefore no sign that it's stable. In the other limit, if its carbon can also become graphite with no barrier, which may be too easy, the precursor alone first goes on depositing at 175 °C in rev-vdW-DF2. Only bare C atoms and chains become graphite, so any other fragments can jam the face, and delay that by over 100 K. Zn leaves as fast as its vapour pressure in the model allows at 50 to 200 °C in rev-vdW-DF2; 200 to 650 °C in r²SCAN+rVV10; 50 to 175 °C in optB88-vdW. That rate is an upper bound, and the pressure can be several powers of ten off, so any etching, onset or end of growth there is unsure. Near or below the simulated amounts of C*, DFT's layers rebuild the face or react, so their saturation is unsure, and a real face may go on reacting.", "rev-vdW-DF2": 0.0, "r²SCAN+rVV10": 0.0, "optB88-vdW": 0.0, "RPBE": 0.0}, {"member": "Co(iPr-amd)2", "note": "As the precursor lands, a ligand already lets go of much of its hold on the metal, so its binding includes that, and its first barriers aren't those of the whole molecule. Whether a search finds such a form is partly chance, and can make similar precursors' binding differ by over 2 eV. The precursor's carbon has no sink in the model's main runs, so any that stays shuts the face, and limits the growth by assumption. A lack of deposition by the precursor alone, or a window's upper end, is therefore no sign that it's stable. In the other limit, if its carbon can also become graphite with no barrier, which may be too easy, the precursor alone first goes on depositing at 375 °C in rev-vdW-DF2. Only bare C atoms and chains become graphite, so any other fragments can jam the face, and delay that by over 100 K. Zn leaves as fast as its vapour pressure in the model allows at 50 to 125 °C in rev-vdW-DF2; 200 to 650 °C in r²SCAN+rVV10; 50 to 125 °C in optB88-vdW. That rate is an upper bound, and the pressure can be several powers of ten off, so any etching, onset or end of growth there is unsure. Each functional takes free Co(iPr-amd)2 at its own lowest spin, with 1 unpaired electron in rev-vdW-DF2, but 3 in r²SCAN+rVV10 and 3 in RPBE. On the face they all began from rev-vdW-DF2's spin, so one that favours another may bind it too weakly, by up to several tenths of an eV. Near or below the simulated amounts of C*, DFT's layers rebuild the face or react, so their saturation is unsure, and a real face may go on reacting.", "rev-vdW-DF2": 0.0, "r²SCAN+rVV10": 0.0, "optB88-vdW": 0.0, "RPBE": 0.0}, {"member": "Co(tmeda)Cl2", "note": "The precursor's carbon has no sink in the model's main runs, so any that stays shuts the face, and limits the growth by assumption. A lack of deposition by the precursor alone, or a window's upper end, is therefore no sign that it's stable. In the other limit, if its carbon can also become graphite with no barrier, which may be too easy, the precursor alone still stops up to 650 °C in rev-vdW-DF2. Other residues, or fragments that don't reach bare C, can still shut the face, so that is no sign of stability either. In rev-vdW-DF2 the equations couldn't be integrated at some temperatures up to 400 °C, which count as giving no growth. Zn leaves as fast as its vapour pressure in the model allows at 50 to 150 °C in rev-vdW-DF2; 200 to 650 °C in r²SCAN+rVV10; 50 to 150 °C in optB88-vdW. That rate is an upper bound, and the pressure can be several powers of ten off, so any etching, onset or end of growth there is unsure. Near or below the simulated amounts of C*, DFT's layers rebuild the face or react, so their saturation is unsure, and a real face may go on reacting.", "rev-vdW-DF2": 0.0, "r²SCAN+rVV10": 0.0, "optB88-vdW": 0.0, "RPBE": 0.0}, {"member": "CoCl2", "note": "For this halide the functionals may err downhill. rev-vdW-DF2's enthalpy of 1/2 [CoCl2]2(g) → Co(s) + Cl2(g) at 25 °C is 0.99 eV, 40% under ωB97M-V's 1.66 (which uses the metal's measured sublimation), and optB88-vdW's is near it. So their growth, above all by the precursor alone, may be false or begin too cold. In rev-vdW-DF2 the equations couldn't be integrated at some temperatures up to 400 °C, which count as giving no growth. Zn or ZnCl2 leaves as fast as its vapour pressure in the model allows at 50 to 150 °C in rev-vdW-DF2; 125 to 650 °C in r²SCAN+rVV10; 100 to 175 °C in optB88-vdW. That rate is an upper bound, and the pressure can be several powers of ten off, so any etching, onset or end of growth there is unsure. In rev-vdW-DF2 CoCl2's dose is over 10,000 times its vapour pressure at 50 to 225 °C, so it would probably just condense there. The model doesn't let it, so any growth there may be false. Growth counts as self-limited at 200 to 275 °C in rev-vdW-DF2, though it's unlimited at a lower temperature. Only thresholds tell the two apart, so it may still rise in step with the dose. Growth counts as self-limited at 150 to 200 °C in optB88-vdW, but may not be saturated, since at up to 100 K less the deposit rises steeply with a longer dose. At 100 °C in optB88-vdW the cycles don't settle, but swing, and their mean is given. Such swings need the model's uniform layer, and may not be real. Near or below the simulated amounts of C*, DFT's layers rebuild the face or react, so their saturation is unsure, and a real face may go on reacting.", "rev-vdW-DF2": 0.0, "r²SCAN+rVV10": 0.0, "optB88-vdW": 0.0, "RPBE": 25.0}], "agreement": {"margin": 25.0, "all methods but RPBE": {"on_each_member's_sign": {"agree": 0, "disagree": 0, "too_close_to_tell": 6}, "on_each_pair's_order": {"agree": 0, "disagree": 0, "too_close_to_tell": 15}}, "all methods": {"on_each_member's_sign": {"agree": 0, "disagree": 0, "too_close_to_tell": 6}, "on_each_pair's_order": {"agree": 0, "disagree": 0, "too_close_to_tell": 15}}, "r²SCAN+rVV10 against rev-vdW-DF2": {"on_each_member's_sign": {"agree": 0, "disagree": 0, "too_close_to_tell": 6}, "on_each_pair's_order": {"agree": 0, "disagree": 0, "too_close_to_tell": 15}, "mean_difference": 0.0, "mean_absolute_difference_as_percent_of_the_mean_size": null, "mean_absolute_difference_in_changes_between_members_as_percent_of_their_mean_size": null}, "optB88-vdW against rev-vdW-DF2": {"on_each_member's_sign": {"agree": 0, "disagree": 0, "too_close_to_tell": 6}, "on_each_pair's_order": {"agree": 0, "disagree": 0, "too_close_to_tell": 15}, "mean_difference": 0.0, "mean_absolute_difference_as_percent_of_the_mean_size": null, "mean_absolute_difference_in_changes_between_members_as_percent_of_their_mean_size": null}, "RPBE against rev-vdW-DF2": {"on_each_member's_sign": {"agree": 0, "disagree": 0, "too_close_to_tell": 6}, "on_each_pair's_order": {"agree": 0, "disagree": 0, "too_close_to_tell": 15}, "mean_difference": 4.17, "mean_absolute_difference_as_percent_of_the_mean_size": null, "mean_absolute_difference_in_changes_between_members_as_percent_of_their_mean_size": null}}}]}